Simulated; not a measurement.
{"material": "P4₂/mnm NiF₂(100) on Cmce LaOS(201)", "family": "junctions of semiconductors and insulators", "design": {"substrate": "LaOS", "film": "NiF2", "fit": 1}, "method": "One abrupt interface between two stoichiometric slabs in vacuum, at 0 K, with the film strained to the substrate. Indices are on the axes of each space group's standard setting. Each crystal was relaxed beforehand in r²SCAN+rVV10 in VASP. The learned potential PET-MAD ranked its faces and endings, and with D3 chose the arrangement, and but for magnetic metals and some other magnets set the film's thinning and inner displacements and each slab's far face, which DFT holds as they are. r²SCAN+rVV10 in our DFT code (PAW, 480 eV, dipole correction) relaxed up to 6 Å on each side of the interface, and the same atoms of each slab alone, for up to three pairs of endings. The values are those of the pair with the highest work of separation less the cost of its two cuts, which is the potential's less what the bare slabs gain in DFT. Band edges are those of the unstrained bulk crystals in HSE06, plus any spin–orbit shift from r²SCAN in VASP, lined up by the atoms' potentials in each slab's middle, and followed to the interface along any field there.", "check_against_measurements": {"summary": "The valence offsets were compared with published measurements on 103 pairs, whatever face was measured, and the conduction offsets on 40, many of them derived from measured gaps. They were 0.91 and 0.93 eV off (root mean square). Half of the valence offsets were within 0.38 eV, but 19 missed by over 1 eV, and the worst by 3.9 eV. Sorted afterwards, those with a face that is said to be made neutral by a partly filled plane, or with a warning of a field, did no better than predicting no change, and those with a gap of over 6 eV were about 1.2 eV off. The work and the dipole are unchecked. About a fifth of the library was added after this comparison: most of its magnets, ordered alloys and semimetals, every crystal of over 24 atoms, and those with Pr, Nd or a noble gas.", "properties": {"valence offset": {"bar": "missed, with a mean error in a change of 0.92 eV, against a bar of 0.35 and 1.76 for predicting no change", "least_change_taken_as_resolved": "0.95 eV"}, "conduction offset": {"bar": "missed, with a mean error in a change of 0.70 eV, against a bar of 0.35 and 1.42 for predicting no change", "least_change_taken_as_resolved": "0.95 eV"}}}, "known_limit": "Our DFT code often warns that a k-mesh, which is shifted off Γ, lacks the crystal's symmetry. For 107 bulk crystals with that warning, the HSE06 gaps were within 0.1 eV of VASP's. Its effect on the slabs is untested.", "warnings": ["HSE06 can miss a magnet's gap by over 1 eV. It makes those of iron(III)'s and chromium(III)'s oxides too wide, and those of manganese(II)'s compounds too narrow.", "Nothing tests how far the two crystals would react in time, or whether this interface could be grown. Other faces, endings or oxygen contents can give very different values."], "caution": "Some of these results are doubtful; see the notes after them.", "substrate": {"formula": "LaOS", "space_group": "Cmce", "lattice_lengths_A": [13.189, 5.927, 5.923], "face": "(201)", "cells_in_the_ending": 1, "outer_planes_before_relaxing": "O, LaS at 0.4 Å, LaS at 1.8 Å, O₂ at 2.2 Å (the cut goes through a plane of O₂, and leaves it partly filled, with O)", "on_the_relaxed_bare_face": "each element's outermost atom lies at a depth of 0.0 Å for S, 0.1 Å for O and 0.4 Å for La", "hse06_gap_eV": 2.51, "r2scan_rvv10_gap_without_spin_orbit_coupling_eV": 1.82, "spin_orbit_coupling_included": true, "bare_ionisation_energy_eV": 4.65, "bare_electron_affinity_eV": 2.14}, "film": {"formula": "NiF2", "space_group": "P4_2/mnm", "lattice_lengths_A": [4.618, 4.618, 3.058], "face": "(100)", "cells_in_the_ending": 1, "outer_planes_before_relaxing": "F, Ni at 0.9 Å, F at 1.8 Å, F at 2.3 Å", "on_the_relaxed_bare_face": "each element's outermost atom lies at a depth of 0.0 Å for F and 0.9 Å for Ni", "space_group_note": "The group is that without the spins. The cell was relaxed in a magnetic order of lower symmetry.", "note": "The lattice lengths are the unstrained crystal's, and the bare levels the strained film's.", "hse06_gap_eV": 5.99, "r2scan_rvv10_gap_without_spin_orbit_coupling_eV": 3.04, "spin_orbit_coupling_included": false, "bare_ionisation_energy_eV": 9.45, "bare_electron_affinity_eV": 3.46}, "fit": "4 cells of NiF₂(100) on 1 of LaOS(201), with [001] along [010], in 52.5 Å² and 150 atoms; the film is strained by −3.1% and −4.0% in the plane and +3.9% along its normal", "values": {"valence_offset_eV": -3.28, "conduction_offset_eV": 0.2, "work_of_separation_J_per_m2": 1.16, "shortest_distance_across_A": 1.87, "interface_dipole_eV": 1.52, "alignment": "straddling (type I), with the lower conduction edge in LaOS and the higher valence edge in LaOS"}, "standard_errors": {}, "definitions": {"valence_offset_eV": "The film's valence edge less the substrate's.", "conduction_offset_eV": "The film's conduction edge less the substrate's.", "work_of_separation_J_per_m2": "The energy to part the interface into two relaxed slabs, with the film still strained.", "shortest_distance_across_A": "The shortest distance between an atom of the substrate and one of the film.", "interface_dipole_eV": "How far joining raises the film's levels against the substrate's, from where a common vacuum level puts them."}, "search": ["the learned potential PET-MAD, with D3's dispersion, relaxed 32 placings, and has a work of separation of 0.84 J/m² for this one", "LaOS ends, before relaxing and in one cell of its face, in O, LaS at 0.4 Å, LaS at 1.8 Å, O₂ at 2.2 Å (the cut goes through a plane of O₂, and leaves it partly filled, with O)", "NiF₂ ends, before relaxing and in one cell of its face, in F, Ni at 0.9 Å, F at 1.8 Å, F at 2.3 Å", "the potential has no spin, and was given Mg in place of Ni"], "other_endings": [], "bonding": "shortest distance across 1.87 Å (Ni–O, the film's atom first); contacts within 1.17 times their covalent radii and 0.7 Å of both atoms' shortest: Ni–O 1.9 per nm² at 1.87 Å, F–La 5.7 per nm² at 2.34–2.48 Å, Ni–S 1.9 per nm² at 2.35 Å", "magnetism": ["bulk NiF₂ is antiferromagnetic, with 1.7 µB on Ni, which came lowest from 7 collinear starts in VASP's r²SCAN before it was relaxed, by 14 meV for each magnetic atom; longer and non-collinear orders weren't tried, and the real crystal's may differ", "in our DFT code's spheres, which differ from VASP's, its magnetic atoms nearest the interface have 1.6 to 1.7 µB on Ni, against 1.7 µB on Ni at the bare face; inside the slab they have 1.7 µB on Ni", "NiF₂'s cells are counted as magnetic ones, and its slab's moments needn't cancel", "with spins started as in the bulk, the joined cell has 0.0 µB, and its parts 0.0"], "moments_of_the_structures_atoms_bohr_magnetons": [-0.0, 0.0, -0.0, -0.0, -0.0, 0.0, -0.0, 0.0, -0.0, 0.0, -0.0, -0.0, -0.0, -0.0, 0.0, -0.0, -0.0, 0.0, 0.0, 0.0, 0.0, -0.0, 0.0, 0.0, 0.0, -0.0, 0.0, 0.0, 0.0, 0.0, 0.0, 0.0, 0.0, 0.0, 0.0, 0.0, 0.0, 0.0, 0.0, 0.0, 0.0, 0.0, -0.0, 0.0, 0.0, 0.0, 0.0, 0.0, 0.0, 0.0, 0.02, 0.06, 0.0, 0.08, -0.09, -1.66, -0.02, 0.03, 1.69, 0.04, -0.04, -1.69, -0.04, 0.04, 1.69, 0.04, -0.04, -1.69, -0.04, 0.04, 1.69, 0.04, -0.04, -1.69, -0.05, 0.03, 1.66, 0.04, -0.09, -1.66, -0.02, 0.03, 1.69, 0.04, -0.04, -1.69, -0.04, 0.04, 1.69, 0.04, -0.04, -1.69, -0.04, 0.04, 1.69, 0.03, -0.04, -1.7, -0.05, 0.03, 1.62, 0.08, -0.09, -1.66, -0.02, 0.03, 1.69, 0.04, -0.04, -1.69, -0.04, 0.04, 1.69, 0.04, -0.04, -1.69, -0.04, 0.04, 1.69, 0.04, -0.04, -1.69, -0.04, 0.03, 1.62, 0.11, -0.09, -1.66, -0.02, 0.03, 1.69, 0.04, -0.04, -1.69, -0.04, 0.04, 1.69, 0.04, -0.04, -1.69, -0.04, 0.04, 1.69, 0.04, -0.04, -1.69, -0.02, 0.06, 1.64, 0.09], "structure": {"cell_A": [[5.927, 0.0, 0.0], [-2.964, 8.864, 0.0], [0.0, 0.0, 53.76]], "symbols": "O La S S La O O La S S La O O La S S La O O La S S La O O La S S La O O La S S La O O La S S La O O La S S La O O La S S La O F Ni F F Ni F F Ni F F Ni F F Ni F F Ni F F Ni F F Ni F F Ni F F Ni F F Ni F F Ni F F Ni F F Ni F F Ni F F Ni F F Ni F F Ni F F Ni F F Ni F F Ni F F Ni F F Ni F F Ni F F Ni F F Ni F F Ni F F Ni F F Ni F F Ni F F Ni F F Ni F", "substrate_atoms": 54, "positions_from_the_learned_potential_A": [[1.78, 4.88, 7.18], [0.29, 3.35, 7.58], [4.67, 0.84, 7.09], [0.14, 0.54, 8.61], [2.88, 5.38, 8.97], [1.63, 3.46, 9.47], [4.57, 3.62, 9.21], [3.19, 1.59, 9.64], [0.79, 7.49, 9.85], [-0.76, 6.52, 10.92], [0.09, 3.4, 11.25], [1.58, 1.47, 11.48], [4.52, 1.61, 11.57], [2.97, 8.54, 11.83], [2.23, 5.52, 12.05], [3.7, 4.49, 13.16], [2.96, 1.43, 13.39], [-1.51, 8.43, 13.71], [1.45, 8.43, 13.71], [-0.0, 6.57, 14.03], [0.74, 3.5, 14.26], [-0.74, 2.51, 15.36], [2.96, 8.31, 15.6], [-1.45, 6.45, 15.91], [1.51, 6.45, 15.91], [2.96, 4.59, 16.23], [2.22, 1.52, 16.46], [3.7, 0.53, 17.57], [-0.0, 6.34, 17.8], [4.41, 4.47, 18.12], [1.45, 4.47, 18.12], [-0.0, 2.61, 18.43], [-2.22, 8.41, 18.67], [2.22, 7.42, 19.77], [2.96, 4.36, 20.0], [4.48, 2.49, 20.32], [1.51, 2.49, 20.32], [2.96, 0.63, 20.64], [-0.74, 6.43, 20.87], [0.73, 5.41, 22.0], [0.02, 2.4, 22.24], [4.41, 0.51, 22.5], [1.44, 0.51, 22.49], [2.93, 7.47, 22.77], [3.74, 4.46, 23.09], [2.23, 3.49, 24.2], [2.95, 0.42, 24.34], [1.43, 7.35, 24.71], [-1.44, 7.39, 24.59], [-0.15, 5.48, 25.28], [-0.64, 2.16, 25.53], [1.14, 1.53, 26.47], [3.01, 7.58, 26.38], [-1.61, 5.88, 26.99], [4.28, 2.34, 46.67], [2.8, 2.99, 45.7], [4.28, 4.08, 44.88], [2.8, 1.81, 44.15], [-1.64, 5.26, 43.31], [2.8, 4.31, 42.43], [4.28, 2.09, 41.81], [2.8, 3.04, 40.93], [4.28, 3.94, 40.0], [2.8, 1.73, 39.46], [-1.64, 5.25, 38.53], [2.8, 4.35, 37.6], [4.28, 2.13, 37.06], [2.8, 3.04, 36.13], [4.28, 3.94, 35.2], [2.8, 1.73, 34.66], [-1.64, 5.25, 33.73], [2.81, 4.3, 32.87], [4.29, 2.09, 32.19], [2.81, 3.07, 31.38], [4.25, 4.03, 30.42], [2.76, 1.92, 29.76], [4.22, 0.8, 29.15], [1.4, 5.96, 27.23], [-1.64, 6.77, 46.67], [2.8, 7.43, 45.7], [-1.64, 8.51, 44.88], [2.8, 6.25, 44.15], [1.32, 0.83, 43.31], [2.8, 8.74, 42.43], [-1.64, 6.53, 41.81], [2.8, 7.47, 40.93], [-1.64, 8.37, 40.0], [2.8, 6.16, 39.46], [1.32, 0.82, 38.53], [2.8, 8.78, 37.6], [-1.64, 6.57, 37.06], [2.8, 7.47, 36.13], [-1.64, 8.37, 35.2], [2.8, 6.16, 34.66], [1.32, 0.82, 33.73], [2.81, 8.73, 32.83], [-1.66, 6.48, 32.19], [2.81, 7.46, 31.31], [-1.61, 8.46, 30.5], [2.85, 6.13, 29.65], [-1.48, 5.25, 28.82], [2.69, 8.6, 28.49], [1.32, 2.34, 46.67], [-0.16, 2.99, 45.7], [1.32, 4.08, 44.88], [-0.16, 1.81, 44.15], [1.32, 5.26, 43.31], [-0.16, 4.31, 42.43], [1.32, 2.09, 41.81], [-0.16, 3.04, 40.93], [1.32, 3.94, 40.0], [-0.16, 1.73, 39.46], [1.32, 5.25, 38.53], [-0.16, 4.35, 37.6], [1.32, 2.13, 37.06], [-0.16, 3.04, 36.13], [1.32, 3.94, 35.2], [-0.16, 1.73, 34.66], [1.32, 5.25, 33.73], [-0.17, 4.32, 32.83], [1.32, 2.09, 32.2], [-0.16, 3.08, 31.33], [1.36, 4.06, 30.53], [-0.19, 1.83, 29.82], [1.29, 0.85, 28.94], [-0.05, 4.08, 28.29], [1.32, 6.77, 46.67], [-0.16, 7.43, 45.7], [1.32, 8.51, 44.88], [-0.16, 6.25, 44.15], [4.28, 0.83, 43.31], [-0.16, 8.74, 42.43], [1.32, 6.53, 41.81], [-0.16, 7.47, 40.93], [1.32, 8.37, 40.0], [-0.16, 6.16, 39.46], [4.28, 0.82, 38.53], [-0.16, 8.78, 37.6], [1.32, 6.57, 37.06], [-0.16, 7.47, 36.13], [1.32, 8.37, 35.2], [-0.16, 6.16, 34.66], [4.28, 0.82, 33.73], [-0.17, 8.72, 32.87], [1.34, 6.48, 32.19], [-0.18, 7.45, 31.4], [1.28, 8.45, 30.62], [-0.15, 6.3, 29.79], [1.26, 5.24, 28.99], [2.86, 0.02, 28.07]], "relaxed_positions_A": [[1.78, 4.88, 7.18], [0.29, 3.35, 7.58], [4.67, 0.84, 7.09], [0.14, 0.54, 8.61], [2.88, 5.38, 8.97], [1.63, 3.46, 9.47], [4.57, 3.62, 9.21], [3.19, 1.59, 9.64], [0.79, 7.49, 9.85], [-0.76, 6.52, 10.92], [0.09, 3.4, 11.25], [1.58, 1.47, 11.48], [4.52, 1.61, 11.57], [2.97, 8.54, 11.83], [2.23, 5.52, 12.05], [3.7, 4.49, 13.16], [2.96, 1.43, 13.39], [-1.51, 8.43, 13.71], [1.45, 8.43, 13.71], [0.0, 6.57, 14.03], [0.74, 3.5, 14.26], [-0.74, 2.51, 15.36], [2.96, 8.31, 15.6], [-1.45, 6.45, 15.91], [1.51, 6.45, 15.91], [2.96, 4.59, 16.23], [2.22, 1.52, 16.46], [3.7, 0.53, 17.57], [0.0, 6.34, 17.8], [4.41, 4.47, 18.12], [1.45, 4.47, 18.12], [0.0, 2.61, 18.43], [-2.22, 8.41, 18.67], [2.22, 7.42, 19.77], [2.96, 4.36, 20.0], [4.48, 2.49, 20.32], [1.51, 2.49, 20.32], [2.96, 0.63, 20.64], [-0.74, 6.43, 20.87], [0.7, 5.42, 22.02], [0.02, 2.39, 22.23], [4.42, 0.52, 22.52], [1.45, 0.51, 22.51], [2.94, 7.47, 22.79], [3.72, 4.42, 23.13], [2.21, 3.48, 24.24], [2.97, 0.42, 24.36], [1.45, 7.36, 24.73], [-1.43, 7.4, 24.63], [-0.11, 5.48, 25.24], [-0.65, 2.11, 25.71], [1.17, 1.54, 26.59], [3.02, 7.55, 26.44], [-1.63, 5.78, 26.96], [4.28, 2.34, 46.7], [2.8, 3.0, 45.73], [4.28, 4.09, 44.91], [2.8, 1.82, 44.18], [-1.65, 5.27, 43.33], [2.8, 4.31, 42.46], [4.28, 2.1, 41.84], [2.8, 3.04, 40.95], [4.28, 3.95, 40.03], [2.8, 1.73, 39.48], [-1.65, 5.26, 38.56], [2.8, 4.36, 37.63], [4.28, 2.14, 37.09], [2.8, 3.04, 36.16], [4.28, 3.95, 35.23], [2.8, 1.73, 34.69], [-1.65, 5.26, 33.76], [2.81, 4.26, 32.91], [4.28, 2.07, 32.2], [2.81, 3.08, 31.34], [4.27, 4.08, 30.44], [2.73, 2.02, 29.63], [4.19, 0.86, 29.06], [1.34, 6.0, 27.19], [-1.65, 6.77, 46.7], [2.8, 7.43, 45.73], [-1.65, 8.52, 44.91], [2.8, 6.25, 44.18], [1.32, 0.83, 43.33], [2.8, 8.74, 42.46], [-1.65, 6.53, 41.84], [2.8, 7.47, 40.95], [-1.65, 8.38, 40.03], [2.8, 6.16, 39.48], [1.32, 0.83, 38.56], [2.8, 8.79, 37.63], [-1.65, 6.57, 37.09], [2.8, 7.47, 36.16], [-1.65, 8.38, 35.23], [2.8, 6.16, 34.69], [1.32, 0.83, 33.76], [2.8, 8.7, 32.87], [-1.67, 6.47, 32.18], [2.81, 7.48, 31.28], [-1.61, 8.53, 30.51], [2.86, 6.21, 29.63], [-1.5, 5.19, 28.74], [2.66, 8.57, 28.51], [1.32, 2.34, 46.7], [-0.16, 3.0, 45.73], [1.32, 4.09, 44.91], [-0.17, 1.82, 44.18], [1.32, 5.27, 43.33], [-0.16, 4.31, 42.46], [1.32, 2.1, 41.84], [-0.16, 3.04, 40.95], [1.32, 3.95, 40.03], [-0.16, 1.73, 39.48], [1.32, 5.26, 38.56], [-0.16, 4.36, 37.63], [1.32, 2.14, 37.09], [-0.16, 3.04, 36.16], [1.32, 3.95, 35.23], [-0.16, 1.73, 34.69], [1.32, 5.26, 33.76], [-0.17, 4.29, 32.88], [1.32, 2.08, 32.21], [-0.17, 3.08, 31.33], [1.34, 4.12, 30.57], [-0.21, 1.86, 29.79], [1.26, 0.88, 28.84], [-0.01, 4.04, 28.23], [1.32, 6.77, 46.7], [-0.16, 7.43, 45.73], [1.32, 8.52, 44.91], [-0.17, 6.25, 44.18], [4.28, 0.83, 43.33], [-0.16, 8.74, 42.46], [1.32, 6.53, 41.84], [-0.16, 7.47, 40.95], [1.32, 8.38, 40.03], [-0.16, 6.16, 39.48], [4.28, 0.83, 38.56], [-0.16, 8.79, 37.63], [1.32, 6.57, 37.09], [-0.16, 7.47, 36.16], [1.32, 8.38, 35.23], [-0.16, 6.16, 34.69], [4.28, 0.83, 33.76], [-0.17, 8.69, 32.91], [1.34, 6.48, 32.19], [-0.18, 7.46, 31.35], [1.27, 8.54, 30.6], [-0.14, 6.26, 29.76], [1.32, 5.2, 28.95], [2.85, -0.1, 28.07]], "largest_force_eV_per_A": 0.062}, "notes_on_the_results": {"warnings": ["LaOS's bare levels, and so the dipole, are those of its partly filled plane, and may be far from a real surface's. So may the line-up, where the crystals hardly bond.", "The joined cell has rearranged, moving an atom of F in NiF₂ by 2.4 Å, and another search could end elsewhere.", "The crystals have begun to react or mix, and the values include that. These atoms have lost at least half of their shortest bonds to their own crystal, and are bonded to the other: 1 F of NiF₂ (from Ni to La).", "Alone, the slab of LaOS has rearranged, moving an atom of S by 1.2 Å. Its bare levels are that slab's, and the work is measured against it."]}, "run_times": ["structure search with the learned potential PET-MAD and D3 (150 atoms): 465 s on 16 vCPUs (AMD EPYC).", "r²SCAN+rVV10 potentials and edges of a bulk crystal in our DFT code, 2 runs (6 to 12 atoms): 6 to 8 s each on 16 vCPUs (AMD EPYC).", "HSE06 band edges of a bulk crystal in our DFT code, 2 runs (6 to 12 atoms): 12 to 16 s each on 16 vCPUs (AMD EPYC, Intel Xeon).", "r²SCAN+rVV10 relaxation of a slab in our DFT code, 3 runs (54 to 150 atoms): 63 to 1,740 s each on 16 vCPUs (Intel Xeon).", "r²SCAN+rVV10 single point of a slab in our DFT code (150 atoms): 439 s on 60 vCPUs (Intel Xeon).", "r²SCAN+rVV10 single point of a slab in our DFT code, 2 runs (54 to 96 atoms): 57 to 197 s each on 16 vCPUs (Intel Xeon)."]}